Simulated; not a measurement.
{"property": "how strain changes a point defect's energies", "host": "zinc-blende GaAs", "formula": "GaAs", "defect": "Mg on a site of Ga paired with Te on a site of As", "symbol": "Mg_Ga–Te_As", "method": "Plane-wave PAW DFT, in a supercell of 256 sites with one k-point away from Γ, Gaussian smearing of 0.01 eV and no symmetry, at 0 K and without vibrations, dispersion or spin–orbit coupling. Each charge starts from its own lowest site, structure and spin, which a search of many sites, rebonded shapes and random moves had found in r²SCAN and HSE06, without strain and with an older build. HSE06 relaxed the atoms to 0.005 eV/Å without strain, and to 0.01 at each strain of the series. DD-r²SCAN and r²SCAN each moved the atoms again, without strain. Each method has its own lattice and elastic constants, and its cutoff's middle is 390 eV in HSE06, 450 eV in DD-r²SCAN and 450 eV in r²SCAN. DD-r²SCAN is a dielectric-dependent global hybrid on r²SCAN, whose 8.6% of exact exchange is the inverse of r²SCAN's optical permittivity. G₀W₀ gives only the slope of the host's gap, on r²SCAN's orbitals and lattice and among 6×6×6 k-points, and warned that its gap or screening isn't converged. Each relaxed cell was searched for lower electronic states. A strained one starts from the unstrained structure and magnetic order, so another form may come lower under strain. Dipoles come from the stress less the perfect supercell's, averaged over the defect's own symmetry.", "known_error": "Against measurements, and as a share of their mean size, HSE06 missed the volumes of 12 dopants in Si, Ge, GaAs and diamond by 20% on average, the pressure shifts of 16 levels in Si, Ge, GaAs and InP by 19%, and the traceless dipoles of 6 defects in Si and diamond by 26%, with every clear sign right. Most of those levels' shifts are largely the band's own. No other host was checked, and so no oxide or nitride.", "definitions": "Strain and stress are positive in tension. The conventional cell's a lies along x and its b in the plane of x and y, and tensors are listed as xx, yy, zz, yz, xz and xy. The elastic dipole is minus the formation energy's slope in the strain, with the atoms' chemical potentials fixed. The relaxation volume is that energy's slope in the pressure, where 1 Å³ is 6.24 meV/GPa. It's the crystal's change of volume at a fixed number of sites. An atom's listed neighbours are only its nearest, and may leave out bonds that are over about a tenth longer. Under biaxial strain the crystal is a film on the named plane with a free face, and under uniaxial stress a bar along the named direction with free sides, both by linear elasticity. Slopes are for the printed orientation under each equivalent plane or direction. The series takes at each sign the one that lowers the energy most, as if the defect could turn.", "notes": [], "host_crystal": {"space_group": "F-43m", "a_b_c_Å": {"HSE06": [5.684, 5.684, 5.684], "DD-r²SCAN": [5.658, 5.658, 5.658], "r²SCAN": [5.668, 5.668, 5.668]}, "volume_per_atom_Å3": {"HSE06": 22.95, "DD-r²SCAN": 22.64, "r²SCAN": 22.76}, "bulk_modulus_GPa": {"HSE06": 72, "DD-r²SCAN": 75, "r²SCAN": 72}, "elastic_constants_in_HSE06_GPa": {"C11": 117, "C12": 50, "C44": 60}, "band_gap_eV": {"HSE06": 1.28, "DD-r²SCAN": 1.4, "r²SCAN": 0.96}, "gap_under_pressure_meV_per_GPa": {"HSE06": 117.0, "DD-r²SCAN": 113.9, "r²SCAN": 110.7, "G₀W₀": 123.9}}, "states": [{"charge": 0, "net_spin_μB": 0, "structure_in_HSE06": {"point_group_within_0.04_Å": "3m", "in_words": "One Mg has 3 As at 2.52 Å and 1 Te at 2.75 Å, and lies 0.20 Å from a site of Ga, which in the perfect crystal has 4 neighbours at a mean 2.46 Å. One Te has 3 Ga at 2.66 Å and 1 Mg at 2.75 Å, and lies on a site of As, which in the perfect crystal has 4 neighbours at a mean 2.46 Å.", "nearest_atoms_Å": ["Te -0.80 -0.80 -0.80", "Mg 0.80 0.80 0.80", "As 2.17 2.17 -0.81", "As 2.17 -0.81 2.17", "As -0.81 2.17 2.17", "Ga 0.80 -2.30 -2.30", "Ga -2.30 0.80 -2.30", "Ga -2.30 -2.30 0.80"]}, "Bader_charges_and_volumes_in_HSE06": "Mg +1.57 e and 6.9 Å³; Te -0.80 e and 39.4 Å³; the perfect host's As -0.82 e and 29.4 Å³; the perfect host's Ga +0.82 e and 16.5 Å³", "elastic_dipole_eV": {"HSE06": [8.4, 8.4, 8.4, -0.7, -0.7, -0.7], "DD-r²SCAN": [8.8, 8.8, 8.8, -0.7, -0.7, -0.7], "r²SCAN": [8.6, 8.6, 8.6, -0.7, -0.7, -0.7]}, "relaxation_volume_Å3": {"HSE06": 18.6, "DD-r²SCAN": 18.9, "r²SCAN": 19.1}, "slopes_of_the_formation_energy": {"meV_per_%_of_biaxial_strain": {"(0 0 1), (0 1 0), (1 0 0)": {"HSE06": -96, "DD-r²SCAN": -101, "r²SCAN": -99}}, "meV_per_%_of_strain_under_uniaxial_stress": {"[1 1 0], [0 1 1], [1 0 1]": {"HSE06": -40, "DD-r²SCAN": -42, "r²SCAN": -41}, "[1 -1 0], [1 0 -1], [0 1 -1]": {"HSE06": -54, "DD-r²SCAN": -57, "r²SCAN": -56}}}}], "agreement_of_the_methods": "Each of the defect's volumes and slopes has 3 methods. Of the 4 that aren't close to zero, they agree on every sign, and their range is a median 5% of the largest size.", "series_in_HSE06": {"hydrostatic_pressure": {"volume_change_%": [-1.5, 0.0, 1.5], "pressure_GPa": [1.12, 0.0, -1.04], "band_gap_eV": [1.413, 1.285, 1.158], "charge_0": {"change_in_formation_energy_meV": [127, 0, -124], "mean_distance_from_Mg_to_its_3_nearest_As_Å": [2.507, 2.521, 2.534], "mean_distance_from_Te_to_its_3_nearest_Ga_Å": [2.643, 2.656, 2.669]}}, "biaxial_strain_on_(0 0 1)_unless_another_is_named": {"strain_%": [-2.0, -1.0, 0.0, 1.0, 2.0], "stress_GPa": [-2.67, -1.29, 0.0, 1.2, 2.32], "volume_change_per_unit_strain": 1.15, "band_gap_eV": [1.392, 1.342, 1.285, 1.114, 0.947], "charge_0": {"change_in_formation_energy_meV": [186, 95, 0, -98, -198], "mean_distance_from_Mg_to_its_3_nearest_As_Å": [2.5, 2.51, 2.521, 2.531, 2.542], "mean_distance_from_Te_to_its_3_nearest_Ga_Å": [2.637, 2.646, 2.656, 2.666, 2.676]}}, "uniaxial_stress_along_[1 1 0]_unless_another_is_named": {"strain_%": [-1.0, 0.0, 1.0], "stress_GPa": [-1.25, 0.0, 1.19], "volume_change_per_unit_strain": 0.56, "band_gap_eV": [1.27, 1.285, 1.2], "charge_0": {"direction": ["[1 1 0]", null, "[1 -1 0]"], "change_in_formation_energy_meV": [39, 0, -55], "mean_distance_from_Mg_to_its_3_nearest_As_Å": [2.517, 2.521, 2.527], "mean_distance_from_Te_to_its_3_nearest_Ga_Å": [2.653, 2.656, 2.663]}}}, "run_times": ["HSE06 relaxation and search for lower states of the perfect supercell, in the DFT code (256 atoms): 90 s on one H200.", "HSE06 relaxation and search for lower states, in the DFT code (256 atoms): 104 s on one H100.", "HSE06 relaxations and searches for lower states under strain of the perfect supercell, in the DFT code, 4 runs (256 atoms): 169 to 311 s each on one H200.", "HSE06 relaxations and searches for lower states under strain, in the DFT code (256 atoms): 800 s on one H100.", "DD-r²SCAN relaxation and search for lower states of the perfect supercell, in the DFT code (256 atoms): 122 s on one H200.", "DD-r²SCAN relaxation and search for lower states, in the DFT code (256 atoms): 141 s on one H100.", "r²SCAN relaxation and search for lower states of the perfect supercell, in the DFT code (256 atoms): 281 s on 32 vCPUs (AMD EPYC).", "r²SCAN relaxation and search for lower states, in the DFT code (256 atoms): 559 s on 32 vCPUs (AMD EPYC 9755)."]}